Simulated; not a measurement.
{"material": "P-3m1 La₂O₃(01-11) on P-3m1 GeSb₄Te₇(0001)", "family": "junctions of semiconductors and insulators", "design": {"substrate": "GeSb4Te7", "film": "La2O3", "fit": 1}, "method": "Our DFT code. r²SCAN+rVV10 with PAW at 480 eV and a dipole correction, on two stoichiometric slabs that meet at one interface, in vacuum. A metal's slab is about 12 Å thick, and another's about 18 to 22 Å, or less in the densest crystals. The learned potential PET-MAD, with D3, thins the strained film, relaxes each slab's far face, and searches the placings of a few stored endings. It moves a magnetic metal, and some other magnets, only as a whole, and those thin as a usual metal does. For up to three pairs of endings, DFT then relaxes up to 6 Å on each side of the interface, with the rest of the film rigid, and the same atoms of each slab alone. The values are those of the pair with the highest work of separation less the cost of its two cuts, which is the potential's less what the bare slabs gain in DFT. Band edges are the unstrained bulk crystals' in HSE06, plus spin–orbit shifts from r²SCAN in VASP where an element is as heavy as Cu (in a magnet, only with Se, Br, Te or I). They are lined up by the atoms' potentials in each slab's middle, and followed to the interface along any field there. Where a metal's carriers enter r²SCAN's own bands, they are read just behind the relaxed atoms. The crystals were relaxed once beforehand in VASP's r²SCAN+rVV10, and PET-MAD ranked their faces.", "check_against_measurements": {"summary": "The valence offsets were compared with published measurements on 103 pairs, whatever face was measured, and the conduction offsets on 40, many of them derived from measured gaps. They were 0.91 and 0.93 eV off (root mean square). Half of the valence offsets were within 0.38 eV, but 19 missed by over 1 eV, and the worst by 3.9 eV. Sorted afterwards, those with a face that is said to be made neutral by a partly filled plane, or with a warning of a field, did no better than predicting no change, and those with a gap of over 6 eV were about 1.2 eV off. The work and the dipole are unchecked. About a fifth of the library was added after this comparison: most of its magnets, ordered alloys and semimetals, every crystal of over 24 atoms, and those with Pr, Nd or a noble gas.", "properties": {"valence offset": {"bar": "missed, with a mean error in a change of 0.92 eV, against a bar of 0.35 and 1.76 for predicting no change", "least_change_taken_as_resolved": "0.95 eV"}, "conduction offset": {"bar": "missed, with a mean error in a change of 0.70 eV, against a bar of 0.35 and 1.42 for predicting no change", "least_change_taken_as_resolved": "0.95 eV"}}}, "no_result": "The band edges of bulk GeSb₄Te₇ couldn't be calculated, so no DFT was run on the interface. The electrons did not reach self-consistency.", "run_times": ["r²SCAN+rVV10 potentials and edges of a bulk crystal in our DFT code, 2 runs (5 to 12 atoms): 6 to 17 s each on 16 vCPUs (AMD EPYC).", "HSE06 band edges of a bulk crystal in our DFT code, 2 runs (5 to 12 atoms): 7 to 36 s each on 16 vCPUs (AMD EPYC).", "structure search with the learned potential PET-MAD and D3 (224 atoms): 390 s on 16 vCPUs (Intel Xeon)."]}